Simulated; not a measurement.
{"material": "R32 Ni₃Se₂(10-11) on Fm-3m PbSe(100)", "family": "metals on semiconductors and insulators", "design": {"substrate": "PbSe", "film": "Ni3Se2", "fit": 1}, "method": "One abrupt interface between two stoichiometric slabs in vacuum, at 0 K, with the film strained to the substrate. Indices are on the axes of each space group's standard setting. Each crystal was relaxed beforehand in r²SCAN+rVV10 in VASP. The learned potential PET-MAD ranked its faces and endings, and with D3 chose the arrangement, and but for magnetic metals and some other magnets set the film's thinning and inner displacements and each slab's far face, which DFT holds as they are. r²SCAN+rVV10 in our DFT code (PAW, 480 eV, dipole correction) relaxed up to 6 Å on each side of the interface, and the same atoms of each slab alone, for up to three pairs of endings. The values are those of the pair with the highest work of separation less the cost of its two cuts, which is the potential's less what the bare slabs gain in DFT. Band edges are those of the unstrained bulk crystals in HSE06, plus any spin–orbit shift, lined up by the atoms' potentials in each slab's middle, and followed to the interface along any field there. The spin–orbit shifts of PbSe are HSE06's own, on that build. They're how far the whole zone's edges move, against the mean potential, when the coupling is turned on.", "check_against_measurements": {"summary": "The barriers were compared with published measurements on 249 pairs, whatever face was measured and with a pair's two barriers related by its measured gap, and were 0.45 eV off for electrons and 0.53 for holes (root mean square), with the largest misses on wide gaps. Their differences between two substrates under one metal beat predicting none, though for electrons only narrowly without the gaps of over 5 eV, but those between two metals on one substrate didn't: they were 0.44 eV off against 0.38, though 70% of those measured at 0.2 eV or more had the right sign. The works were compared with those of 62 pairs, mostly from liquid drops on ceramics or glass and then raised by 28% (the median by which the solid metals' calculated surface energies exceed their liquids' measured surface tensions), and were 0.76 J/m² too high on average, most of all on nitrides, SiC and diamond, and their differences were worse than predicting none (1.04 against 0.54 J/m²). The dipole is unchecked. Where two metals' barriers were calculated to differ by 0.65 eV or more, the measured difference was typically a third of that, so a ranking of metals is the calculation's, and may not hold in real contacts. The 25 electron barriers that were calculated at 0.6 eV or less, with 1.5 eV or more for holes, were 0.5 eV too low on average. About a fifth of the library was added after this comparison: most of its magnets, ordered alloys and semimetals, every crystal of over 24 atoms, and those with Pr, Nd or a noble gas. Eleven electron barriers with those metals, seven of them Cr's, were then 0.77 eV off, or 0.43 without Cr on BN, which was 2.2 eV too low. Three more were stopped unfinished.", "properties": {"electron barrier": {"bar": "missed, with an error in a change of substrate of 0.63 eV, against a bar of 0.40 and 1.31 for predicting no change", "least_change_taken_as_resolved": "0.65 eV"}, "hole barrier": {"bar": "missed, with an error in a change of substrate of 0.80 eV, against a bar of 0.40 and 1.71 for predicting no change", "least_change_taken_as_resolved": "0.8 eV"}}, "failed": {"a barrier's change between two metals on one substrate": "an error of 0.44 eV, against a bar of 0.40 and 0.38 for predicting no change", "work of separation": "an error in a change of 1.04 J/m², against a bar of 0.45 and 0.54 for predicting no change"}}, "known_limit": "Against measurements of liquid metals on crystals with a gap, this method's works of separation did worse than predicting no change. They are those of ideal, clean faces, and can be many times the measured ones, above all on diamond, SiC and nitrides. Our DFT code often warns that a k-mesh, which is shifted off Γ, lacks the crystal's symmetry. For 107 bulk crystals with that warning, the HSE06 gaps were within 0.1 eV of VASP's. Its effect on the slabs is untested.", "warnings": ["Nothing tests how far the two crystals would react in time, or whether this interface could be grown. Other faces, endings or oxygen contents can give very different values."], "caution": "Some of these results are doubtful; see the notes after them.", "substrate": {"formula": "PbSe", "space_group": "Fm-3m", "lattice_lengths_A": [6.145, 6.145, 6.145], "face": "(100)", "cells_in_the_ending": 1, "outer_planes_before_relaxing": "PbSe, PbSe at 3.1 Å", "on_the_relaxed_bare_face": "each element's outermost atom lies at a depth of 0.0 Å for Se and 0.0 Å for Pb", "hse06_gap_eV": 0.15, "r2scan_rvv10_gap_without_spin_orbit_coupling_eV": 0.57, "spin_orbit_coupling_included": true, "bare_ionisation_energy_eV": 4.46, "bare_electron_affinity_eV": 4.3}, "film": {"formula": "Ni3Se2", "space_group": "R32", "lattice_lengths_A": [5.96, 5.96, 7.173], "face": "(10-11)", "cells_in_the_ending": 1, "outer_planes_before_relaxing": "NiSe, Ni at 1.1 Å, NiSe at 2.1 Å", "on_the_relaxed_bare_face": "each element's outermost atom lies at a depth of 0.0 Å for Se and 0.3 Å for Ni", "note": "The lattice lengths are the unstrained crystal's, and the bare levels the strained film's.", "bare_work_function_eV": 4.64}, "fit": "1 cell of Ni₃Se₂(10-11) on 1 of PbSe(100), with [01-1-1] along [011], in 18.9 Å² and 31 atoms; the film is strained by +4.3% and +3.1% in the plane and −3.3% along its normal", "values": {"electron_barrier_eV": null, "hole_barrier_eV": null, "work_of_separation_J_per_m2": 0.87, "shortest_distance_across_A": 2.46, "interface_dipole_eV": null}, "standard_errors": {"electron_barrier_eV": null, "hole_barrier_eV": null, "interface_dipole_eV": null}, "definitions": {"electron_barrier_eV": "The substrate's conduction edge less the Fermi level.", "hole_barrier_eV": "The Fermi level less the substrate's valence edge.", "work_of_separation_J_per_m2": "The energy to part the interface into two relaxed slabs, with the film still strained.", "shortest_distance_across_A": "The shortest distance between an atom of the substrate and one of the film.", "interface_dipole_eV": "How far joining raises the film's levels against the substrate's, from where a common vacuum level puts them.", "standard_errors": "Rough allowances for tied endings, a field in a slab, charge in r²SCAN's bands or a semimetal's gap on the k-mesh. They aren't statistical, and leave out the method's own error."}, "search": ["the learned potential PET-MAD, with D3's dispersion, relaxed 32 placings, and has a work of separation of 0.95 J/m² for this one", "PbSe ends, before relaxing and in one cell of its face, in PbSe, PbSe at 3.1 Å", "Ni₃Se₂ ends, before relaxing and in one cell of its face, in NiSe, Ni at 1.1 Å, NiSe at 2.1 Å", "Ni₃Se₂ is chiral, and the search may have laid it in either hand"], "other_endings": [], "bonding": "shortest distance across 2.46 Å (Ni–Se, the film's atom first); contacts within 1.17 times their covalent radii and 0.7 Å of both atoms' shortest: Ni–Se 5.3 per nm² at 2.46 Å, Se–Pb 5.3 per nm² at 2.99 Å", "structure": {"cell_A": [[4.345, 0.0, 0.0], [0.0, 4.345, 0.0], [0.0, 0.0, 48.0]], "symbols": "Pb Se Pb Se Pb Se Pb Se Pb Se Pb Se Pb Se Pb Se Se Ni Ni Ni Se Se Ni Ni Ni Se Se Ni Ni Ni Se", "substrate_atoms": 16, "positions_from_the_learned_potential_A": [[2.17, 2.17, 6.86], [4.34, 4.34, 6.84], [4.34, 4.34, 9.74], [2.17, 2.17, 9.75], [2.17, 2.17, 12.95], [0.0, 0.0, 12.95], [0.0, 0.0, 16.02], [2.17, 2.17, 16.02], [2.17, 2.17, 19.09], [0.0, 0.0, 19.09], [0.0, 0.0, 22.17], [2.17, 2.17, 22.17], [2.17, 2.18, 25.23], [4.32, 0.0, 25.19], [4.32, 4.33, 28.21], [2.35, 2.2, 28.45], [2.93, 2.35, 41.16], [0.72, 3.22, 40.86], [2.97, 0.13, 40.06], [2.01, 2.28, 39.0], [0.84, 0.19, 39.01], [3.15, 2.26, 37.0], [0.92, 3.36, 37.01], [3.07, 0.09, 35.99], [2.0, 2.28, 34.98], [0.92, 0.15, 34.98], [3.14, 2.28, 32.95], [0.95, 3.35, 32.97], [3.13, 0.11, 31.93], [2.01, 2.3, 30.88], [0.96, 0.17, 31.0]], "relaxed_positions_A": [[2.17, 2.17, 6.86], [4.34, 4.34, 6.84], [4.34, 4.34, 9.74], [2.17, 2.17, 9.75], [2.17, 2.17, 12.95], [0.0, 0.0, 12.95], [0.0, 0.0, 16.02], [2.17, 2.17, 16.02], [2.17, 2.17, 19.09], [0.0, 0.0, 19.09], [0.0, 0.0, 22.17], [2.17, 2.17, 22.17], [2.17, 2.18, 25.25], [4.4, -0.01, 25.19], [4.29, 4.34, 28.2], [2.3, 2.2, 28.43], [2.92, 2.36, 41.17], [0.71, 3.23, 40.87], [2.95, 0.14, 40.07], [2.0, 2.29, 39.01], [0.82, 0.2, 39.02], [3.13, 2.27, 37.01], [0.9, 3.37, 37.02], [3.06, 0.09, 36.0], [1.99, 2.28, 34.99], [0.9, 0.15, 34.99], [3.13, 2.27, 32.94], [0.94, 3.34, 32.97], [3.13, 0.09, 31.93], [2.01, 2.3, 30.88], [0.97, 0.16, 31.0]], "largest_force_eV_per_A": 0.024}, "notes_on_the_results": {"warnings": ["Spin–orbit coupling may close or invert PbSe's gap, so its edges may be out by a few tenths of an eV.", "The Fermi level has reached r²SCAN's own conduction band, whose carriers hold it back, so the barriers are less sure. The edges are read just behind the relaxed atoms.", "The comparison with measurements had no search of the whole zone, and took every spin–orbit shift from r²SCAN, so it doesn't test how the edges of PbSe are found here."], "why_null": "Values of electron_barrier_eV, hole_barrier_eV and interface_dipole_eV that aren't known to be sound are left out."}, "run_times": ["structure search with the learned potential PET-MAD and D3 (31 atoms): 77 s on 16 vCPUs (AMD EPYC).", "r²SCAN+rVV10 potentials and edges of a bulk crystal in our DFT code (2 atoms): 4 s on 16 vCPUs (AMD EPYC).", "HSE06 band edges of a bulk crystal in our DFT code (2 atoms): 6 s on 16 vCPUs (AMD EPYC).", "r²SCAN+rVV10 relaxation of a slab in our DFT code, 3 runs (15 to 31 atoms): 28 to 125 s each on 16 vCPUs (Intel Xeon).", "r²SCAN+rVV10 single point of a slab in our DFT code, 3 runs (15 to 31 atoms): 17 to 126 s each on 16 vCPUs (AMD EPYC, Intel Xeon).", "HSE06 band edges of PbSe, at listed points and over the zone, in our DFT code (2 atoms): 9 s on 16 vCPUs (Intel Xeon).", "HSE06 band edges of PbSe over the zone, without and with spin–orbit coupling, each started from r²SCAN, in our DFT code (2 atoms): 41 s on 16 vCPUs (Intel Xeon)."]}